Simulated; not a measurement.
{"property": "cleavage with guests", "host": "RuAl", "host_structure": "B2", "plane": "(1 1 0)", "guest": "Nb on Ru sites", "coverage": "1.99 per nm², which is 1 in 4 of the plane's own cells", "series": ["The cleavage of B2 RuAl on (1 1 0), with guests on Ru sites, 1 in 4 cells", "The cleavage of B2 RuAl on (1 1 0), with Nb on Ru sites"], "definition": "The guests lie in an ordered sheet at the cut. The work of separation is the energy to part the crystal at a cut, per unit area, and so is the sum of the two new faces' energies. The rigid one moves the two sides apart with no atom relaxed, and the traction is its slope with the opening. The relaxed work's change for each guest is the guest's energy on the new face less that in the crystal, which is the segregation energy in Rice and Wang's theory of embrittlement. A negative one weakens the crystal. The number of guests is fixed, as in a fast fracture, and every cell is neutral. The relaxed work takes them from their lowest form in the crystal to their lowest on a face, and the rigid one parts the crystal as it has relaxed around them. The rigid values are those of one cut. The cut one layer further along, or one that leaves the guests on the other half, can be weaker. Other defects of the same atoms in the crystal, such as an interstitial guest beside a vacancy, weren't searched, and may be lower. The z axis is the plane's normal, so a slab's upper face is (1 1 0).", "method": "r²SCAN in VASP 6.6.1 (a patched build), on 56 sites that are 14.8 Å thick, in a cell of 7.30 × 7.30 Å at 71°, with about 12.5 Å of vacuum once they're apart. The learned potential PET-MAD ranked the plane's cuts, of which r²SCAN's lowest was taken, and searched the clean faces for a reconstruction in this cell. It then relaxed the guest from the faces' outermost Ru sites, and from each sort of Ru site in the crystal, in 22 relaxations. r²SCAN relaxed the lowest forms, and every value and structure here is DFT's. In the crystal the plane's lattice and the cell's lean were held, and its height relaxed on the coarser mesh, so the traction at no opening isn't quite zero. Moments were tried with the guest in the crystal. In the guest's relaxations, the host's own atoms were given moments only on a face whose clean form has some. Proposed forms in which a layer peels off were left out, since in a metastable crystal they begin another phase. So were clean faces on which the search's heat or hard shakes had put an atom on another element's site, or sunk one metal below another, which takes diffusion. The slab's middle, with 8 of its atoms, was held as in the crystal. The rest was relaxed on 12 k-points, and the energy is on 32 k-points, with Methfessel–Paxton smearing of 0.2 eV and, where its faces differ, a dipole correction. A relaxation had that only if the slab has a gap and its two vacuum levels differ by over 1 eV. The closed cell has the same points in the plane, and its cut was opened by lengthening its third vector, with fewer points along that as it opens, which can move the curve's tail by up to 3% of the work. All values are from plane waves to 600 eV and the PAW datasets Ru_sv_GW, Al and Nb_sv_GW. Stresses were corrected for the basis's Pulay stress. Moments, parallel on each face, were tried on any d elements among the atoms that lose bonds. A magnetic state is given if it's over 4 meV lower, so where moments are just setting in, a traction can be too high by a few per cent of the peak. PBEsol, RPBE and r²SCAN+rVV10 repeated the key energies, and the traction at r²SCAN's peak, as single points on its structures, strained to their own lattices, but for r²SCAN+rVV10, which is on r²SCAN's. The other functionals had the starting moments of r²SCAN's magnetic states, and tried no others. Bader's charges are from critic2. Neighbours are listed out to 3.15 Å, or to 1.22 times the nearest one's distance if that is more, and gaps are those on the k-mesh. There is no spin–orbit coupling, zero-point motion or temperature.", "known_errors": "Values of this sort haven't been checked against measurements. In a few tests, a finer k-mesh, a thicker slab or single points in a second code, our DFT code, moved a guest's change in the relaxed work by about 0.01 eV, or under 1% of its cell's work. A harder search of 9 random cases moved none by over 0.01 eV. Those forms are included, but a face, or a guest on a site, may have a lower one too. The changes in the rigid work and the traction depend far more on the guest's form, and on how it lies to the cut: with N in AlN, two equally low forms give the first as 0.0 and −1.0 eV. ", "doubts": ["Some of these results are doubtful; see the notes after them."], "change_in_the_relaxed_work_eV_per_guest": {"r2SCAN": -0.48, "PBEsol": -0.65, "RPBE": -0.49, "r2SCAN+rVV10": -0.52}, "agreement_on_that_change": "The methods agree on the sign. They span 0.17 eV, or 32% of their mean size.", "change_in_the_relaxed_work_percent": {"r2SCAN": -3.1, "PBEsol": -4.1, "RPBE": -3.7, "r2SCAN+rVV10": -3.0}, "change_in_the_rigid_work_eV_per_guest": {"r2SCAN": 0.04, "PBEsol": 0.01, "RPBE": 0.07, "r2SCAN+rVV10": 0.03}, "change_in_the_peak_traction_percent": {"r2SCAN": -3.4, "PBEsol": -2.2, "RPBE": -2.0, "r2SCAN+rVV10": -3.2}, "agreement_on_the_traction's_change": "The methods agree on the sign. They span 1.4 percentage points, or 52% of their mean size.", "relaxed_work_of_separation_J_per_m2": {"with_guests": {"r2SCAN": 4.72, "PBEsol": 4.86, "RPBE": 3.97, "r2SCAN+rVV10": 5.27}, "clean": {"r2SCAN": 4.87, "PBEsol": 5.06, "RPBE": 4.12, "r2SCAN+rVV10": 5.44}}, "peak_traction_GPa": {"with_guests": {"r2SCAN": 34.1, "PBEsol": 34.1, "RPBE": 29.5, "r2SCAN+rVV10": 35.5}, "clean": {"r2SCAN": 35.3, "PBEsol": 34.9, "RPBE": 30.1, "r2SCAN+rVV10": 36.6}}, "cut": {"bonds_broken_in_the_cell": "16 Ru–Al of 2.58 Å, 8 Ru–Ru of 2.98 Å, 8 Al–Al of 2.98 Å", "outermost_atoms": "4 Ru + 4 Al on both faces", "gap_between_its_atomic_planes_ang": 2.11}, "perfect_crystal_r2SCAN": {"space_group": "Pm-3m (221)", "conventional_cell_to_which_the_indices_refer": {"a_ang": 2.981}, "atoms": [{"element": "Ru", "neighbours_ang": "8 Al at 2.582, 6 Ru at 2.981", "bader_charge_e": -2.05}, {"element": "Al", "neighbours_ang": "8 Ru at 2.582, 6 Al at 2.981", "bader_charge_e": 2.05}]}, "guest_in_the_crystal_r2SCAN": {"distance_from_the_cut's_middle_ang": 1.07, "neighbours_ang": "2 Ru at 2.755, 8 Al at 2.795, 2 Ru at 2.827, 2 Ru at 2.842", "bader_charge_e": 0.85, "expansion_along_the_normal_ang": 0.09, "starts_on_the_coarser_mesh": [{"start": "one of the search's", "ended": "as the one given"}], "structure": {"cell_ang": [[5.962, -4.216, 0.0], [5.962, 4.216, 0.0], [0.0, -2.108, 14.844]], "atoms_ang": ["Ru 0.000 2.001 0.937", "Al -1.583 -0.004 1.246", "Ru 0.000 4.213 3.165", "Al -1.476 2.098 3.162", "Ru 0.000 6.322 5.291", "Al -1.462 4.218 5.329", "Ru 0.000 8.433 7.432", "Al -1.480 6.325 7.399", "Ru 0.000 10.542 9.559", "Al -1.476 8.426 9.557", "Ru 0.000 12.754 11.787", "Al -1.486 10.541 11.653", "Al -1.601 12.467 13.788", "Ru 2.980 2.107 1.076", "Al 1.583 -0.004 1.246", "Ru 2.942 4.214 3.254", "Al 1.476 2.098 3.162", "Ru 2.985 6.324 5.297", "Al 1.462 4.218 5.329", "Ru 2.985 8.431 7.427", "Al 1.480 6.325 7.399", "Ru 2.942 10.541 9.469", "Al 1.476 8.426 9.557", "Ru 2.980 12.648 11.648", "Al 1.486 10.541 11.653", "Ru 2.755 14.755 13.784", "Al 1.601 12.467 13.788", "Ru 5.962 2.205 0.948", "Al 4.476 -0.001 1.070", "Ru 5.962 4.215 3.219", "Al 4.486 2.113 3.166", "Ru 5.962 6.326 5.284", "Al 4.482 4.214 5.325", "Ru 5.962 8.429 7.440", "Al 4.499 6.322 7.395", "Ru 5.962 10.540 9.505", "Al 4.486 8.441 9.562", "Ru 5.962 12.550 11.776", "Al 4.379 10.543 11.478", "Ru 5.962 14.755 13.784", "Al 4.361 12.827 13.780", "Ru 8.944 2.107 1.076", "Al 7.448 -0.001 1.070", "Ru 8.982 4.214 3.254", "Al 7.438 2.113 3.166", "Ru 8.939 6.324 5.297", "Al 7.442 4.214 5.325", "Ru 8.939 8.431 7.427", "Al 7.424 6.322 7.395", "Ru 8.982 10.541 9.469", "Al 7.438 8.441 9.562", "Ru 8.944 12.648 11.648", "Al 7.545 10.543 11.478", "Ru 9.169 14.755 13.784", "Al 7.563 12.827 13.780", "Nb 0.000 14.755 13.784"]}}, "guest_on_a_face_r2SCAN": {"face": "upper", "height_over_the_host's_outermost_atom_ang": -0.23, "neighbours_ang": "1 Ru at 2.599, 1 Ru at 2.615, 2 Al at 2.698, 2 Ru at 2.729, 4 Al at 2.836", "bader_charge_e": 0.8, "moment_muB": 0.0, "work_function_eV": {"upper_face": 4.61, "lower_face": 4.79}, "moment_muB_per_cell": 1.65, "starts_on_the_coarser_mesh": [{"start": "one of the search's", "ended": "as the one given"}], "structure": {"cell_ang": [[5.962, -4.216, 0.0], [5.962, 4.216, 0.0], [0.0, 0.0, 25.1]], "atoms_ang": ["Ru 0.001 2.108 6.254", "Al -1.490 0.005 6.292", "Ru 0.001 4.217 8.372", "Al -1.490 2.108 8.351", "Ru 0.001 6.324 10.462", "Al -1.489 4.218 10.471", "Ru 0.001 8.431 12.574", "Al -1.490 6.324 12.574", "Ru 0.001 10.540 14.718", "Al -1.475 8.423 14.713", "Ru 0.001 12.821 17.016", "Al -1.461 10.540 16.820", "Al -1.621 12.436 18.986", "Ru 2.990 2.108 6.257", "Al 1.491 0.005 6.292", "Ru 2.981 4.216 8.375", "Al 1.491 2.108 8.351", "Ru 2.984 6.324 10.458", "Al 1.490 4.218 10.471", "Ru 2.981 8.431 12.574", "Al 1.491 6.324 12.574", "Ru 2.932 10.540 14.644", "Al 1.476 8.423 14.713", "Ru 2.980 12.648 16.816", "Al 1.462 10.540 16.820", "Ru 2.725 14.752 18.910", "Al 1.622 12.436 18.986", "Ru 5.962 2.108 6.265", "Al 4.472 -0.004 6.292", "Ru 5.962 4.214 8.372", "Al 4.473 2.108 8.362", "Ru 5.962 6.324 10.452", "Al 4.473 4.214 10.471", "Ru 5.962 8.431 12.574", "Al 4.472 6.324 12.574", "Ru 5.962 10.539 14.677", "Al 4.487 8.440 14.713", "Ru 5.962 12.478 17.009", "Al 4.339 10.542 16.602", "Ru 5.962 14.755 18.929", "Al 4.344 12.853 18.980", "Ru 8.935 2.108 6.257", "Al 7.453 -0.004 6.292", "Ru 8.943 4.216 8.375", "Al 7.452 2.108 8.362", "Ru 8.940 6.324 10.458", "Al 7.452 4.214 10.471", "Ru 8.943 8.431 12.574", "Al 7.453 6.324 12.574", "Ru 8.993 10.540 14.644", "Al 7.438 8.440 14.713", "Ru 8.945 12.648 16.816", "Al 7.586 10.542 16.602", "Ru 9.200 14.752 18.910", "Al 7.581 12.853 18.980", "Nb 0.001 14.750 18.757"]}}, "clean_slab_r2SCAN": {"work_function_eV": 4.8, "moment_muB_per_cell": 2.61, "largest_move_from_the_crystal's_sites_ang": 0.04}, "rigid_opening_with_guests_r2SCAN": {"columns": ["opening_ang", "energy_J_per_m2", "traction_GPa", "largest_moment_muB"], "rows": ["0 | 0.0 | 0.03 | –", "0.25 | 0.378 | 26.3 | –", "0.45 | 0.991 | 33.6 | –", "0.54 | 1.294 | 34.1 | 0.29", "0.65 | 1.667 | 33.7 | 0.38", "0.9 | 2.459 | 29.3 | 0.48", "1.4 | 3.612 | 17.3 | 0.5", "2.2 | 4.48 | 6.19 | 0.47", "apart | 4.89 | – | 0.48"]}, "rigid_opening_clean_r2SCAN": {"columns": ["opening_ang", "energy_J_per_m2", "traction_GPa", "largest_moment_muB"], "rows": ["0 | 0.0 | 0.04 | –", "0.25 | 0.389 | 27.1 | –", "0.45 | 1.019 | 34.6 | –", "0.53 | 1.299 | 35.3 | –", "0.65 | 1.712 | 34.2 | 0.27", "0.9 | 2.511 | 29.4 | 0.34", "1.4 | 3.653 | 16.9 | 0.35", "2.2 | 4.492 | 5.88 | 0.33", "apart | 4.876 | – | 0.32"]}, "notes_on_the_results": {"doubts": ["From either of two starts, a single point for PBEsol's value kept under half the moments of the state that it repeats, so it may be another magnetic state's.", "From either of two starts, a single point for RPBE's value kept under half the moments of the state that it repeats, so it may be another magnetic state's.", "r²SCAN gave the host's atoms at the faces moments of up to 0.48 μB, though the crystal isn't a magnet. It tends to overstate metals' magnetism."]}, "run_times": ["r²SCAN relaxation of the crystal, in VASP (2 atoms): 242 s on 16 vCPUs (AMD EPYC).", "a search of cuts and their faces on the learned potential PET-MAD (14 atoms): 96 s on 16 vCPUs (AMD EPYC).", "r²SCAN relaxation of a slab, in VASP, 2 runs (14 atoms): 678 to 755 s each on 16 vCPUs (AMD EPYC, Intel Xeon).", "r²SCAN relaxation of a slab, from a shake, in VASP (14 atoms): 1,520 s on 16 vCPUs (AMD EPYC).", "a search of faces in a wider cell on the learned potential PET-MAD (56 atoms): 302 s on 16 vCPUs (AMD EPYC).", "r²SCAN relaxation of a slab, in VASP, 4 runs (56 atoms): 3,249 to 7,913 s each on 32 vCPUs (AMD EPYC, Intel Xeon).", "r²SCAN relaxation of a slab, from a shake, in VASP (56 atoms): 13,866 s on 32 vCPUs (AMD EPYC).", "a search of a guest's sites on the learned potential PET-MAD (56 atoms): 103 s on 16 vCPUs (AMD EPYC).", "r²SCAN single point of the closed cell, in VASP, 3 runs (56 atoms): 1,090 to 2,026 s each on 32 vCPUs (AMD EPYC, Intel Xeon).", "r²SCAN single point of a slab, in VASP, 6 runs (56 atoms): 4,129 to 11,440 s each on 32 vCPUs (AMD EPYC, Intel Xeon).", "r²SCAN single point of a partly opened cut, in VASP, 14 runs (56 atoms): 2,380 to 9,439 s each on 32 vCPUs (AMD EPYC, Intel Xeon).", "PBEsol relaxation of the crystal, in VASP (2 atoms): 28 s on 16 vCPUs (AMD EPYC).", "PBEsol single point of the closed cell, in VASP, 2 runs (56 atoms): 920 to 1,474 s each on 32 vCPUs (AMD EPYC).", "PBEsol single point of a slab, in VASP, 8 runs (56 atoms): 2,849 to 8,676 s each on 32 vCPUs (AMD EPYC, Intel Xeon).", "PBEsol single point of a partly opened cut, in VASP, 3 runs (56 atoms): 1,486 to 5,096 s each on 32 vCPUs (AMD EPYC, Intel Xeon).", "RPBE relaxation of the crystal, in VASP (2 atoms): 31 s on 16 vCPUs (AMD EPYC).", "RPBE single point of the closed cell, in VASP, 2 runs (56 atoms): 760 to 1,460 s each on 32 vCPUs (AMD EPYC, Intel Xeon).", "RPBE single point of a slab, in VASP, 8 runs (56 atoms): 4,161 to 8,794 s each on 32 vCPUs (AMD EPYC, Intel Xeon).", "RPBE single point of a partly opened cut, in VASP, 3 runs (56 atoms): 1,496 to 6,916 s each on 32 vCPUs (AMD EPYC).", "r²SCAN+rVV10 single point of the closed cell, in VASP, 2 runs (56 atoms): 1,267 to 1,974 s each on 32 vCPUs (Intel Xeon).", "r²SCAN+rVV10 single point of a slab, in VASP, 6 runs (56 atoms): 3,779 to 9,002 s each on 32 vCPUs (AMD EPYC, Intel Xeon).", "r²SCAN+rVV10 single point of a partly opened cut, in VASP, 2 runs (56 atoms): 1,692 to 4,572 s each on 32 vCPUs (AMD EPYC, Intel Xeon).", "r²SCAN relaxation of the crystal with its guest, in VASP (56 atoms): 3,781 s on 32 vCPUs (Intel Xeon).", "r²SCAN trial of moments, in VASP (56 atoms): 2,311 s on 32 vCPUs (AMD EPYC)."]}